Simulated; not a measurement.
{"reaction": "MoH2Cp2 + cyclo[NHSiH2NHSiH2] → MoH(cyclo[NSiH2NHSiH2])Cp2 + H2", "site": "cyclo[NHSiH2NHSiH2] stands for a silazane ring of two Si. The surface is silicon nitride.", "what": "Exchange. It breaks Mo–H and H–N, and makes Mo–N and H–H.", "abbreviations": {"Cp": "cyclopentadienyl, C5H5"}, "about": "In area-selective deposition, unwanted growth often starts at a few sites or flaws of the surface that should stay bare. This is one first reaction at such a site, of a precursor, a fragment of one, an inhibitor, a co-reactant or a by-product. The second reactant is a small molecule that stands for one site of a surface, and its other groups only cap the bonds that would go on into the solid. It's free in the gas, so it lacks the solid's stiffness, crowding and neighbouring sites, and a cap that bends round and binds can set a value or a trend. Each molecule is taken as a monomer, though some dimerise, as many of Al's do. The entropies and rates are those of two free molecules, so they don't give a chance of sticking to a surface. The reaction was listed by rule, so the same pair may react faster in another way, and its molecules may never have been made. A complex may be held by a cap, and needn't be the lowest. Formulas show which atoms were joined at the start, and no multiple bonds.", "method": {"program": "PySCF 2.15.1, in Gaussian basis sets with density fitting. Elements beyond Kr have scalar-relativistic core potentials, and lighter ones no relativity.", "search": "The learned potential OrbMol-v2 searched each molecule's shapes, conformers and spins. It sought the path from random guesses with the bonds half made, and by drawing the free molecules together, and followed each saddle down on both sides. Isomers of one complex are taken to interconvert freely.", "structures": "The lowest few forms of each molecule and the lowest path's saddles were relaxed in ωB97X-D3(BJ), in def2-TZVP with def2-SVP on C and H. So were that path's intermediates, and the reactants' complex and the deepest one where the potential binds them by over 34 kJ/mol, in one whole spin. That functional also gave the harmonic vibrations (by finite differences), the dipoles, the Mayer bond orders and the Hirshfeld charges, whose free atoms are spherical, spin-restricted Hartree–Fock ones.", "energies": "Single points on those structures in def2-TZVPD, with no counterpoise correction. ωB97M-V is the main method, and each molecule has the spin that is lowest in it. Open shells are unrestricted, and so is a singlet saddle, pair's complex or molecule with a partly filled d shell, where ωB97X-D3(BJ) finds that lower. Those states were tested for stability only in that functional, from which the others start. The d⁰ molecules of Cr, Ru and Os were tested too, unless a doubt says otherwise, but are taken as open shells only where all four functionals prefer that by 8 kJ/mol or more, since exact exchange favours it. Other singlet molecules are restricted and untested. r²SCAN has no exact exchange, and usually puts barriers too low. Spin–orbit coupling is left out, but for the levels of free O, OH and halogen atoms, which are from separate first-order PBE0 runs in our DFT code.", "thermal_terms": "Ideal gases at 1 bar, of rigid rotors with unscaled harmonic vibrations, each in one conformer. The entropy of modes under about 100 cm⁻¹ is damped by Grimme's formula. All the methods share these terms.", "rates": "Transition-state theory from the free reactants over each saddle, with Eckart's tunnelling. That is in series with their meeting, as hard spheres 5 Å across, and with the products' parting, by detailed balance with such a meeting (or for a single product, with its falling apart at kT/h). They're forward rates, in the limit of high pressure, with any complex in a steady state. An error of 10 kJ/mol changes one eightfold at 300 °C. The shared entropies' error can be tenfold too, and isn't in the spread."}, "known_errors": ["Against measurements on small molecules, ωB97M-V missed three of our five marks. Its reaction enthalpies are off by 7 kJ/mol on average (8%) in 27 cases with no transition metal, which passed, and by 20 (24%) in 14 with one, which missed. Its 16 rates of abstraction are off threefold on average, which passed. Its 12 other rates are off twentyfold, and their changes between like cases by 106%, which missed. The worst are its only two of transition metals: Ti(NMe2)4 with NH3 is ten million times too slow, for no known reason, and Fe(CO)4 with H2, which changes spin, 20,000 times too fast. Its 20 activation energies are off by 7 kJ/mol (42%), which missed. In that order CCSD(T), which lacks that Ti case, is off by 6%, 16%, elevenfold, eightfold and 21%. Four more cases have no calculated rate. Nearly all the rates are of silanes and germanes, and none is of Mo, W, Ru, Rh or Ir, nor of an exchange between centres, a silylation, an addition to an oxo or a transfer of O.", "In 47 random cases with a rate, most of them small, a separate search from other random starts gave one over ten times higher in 1 (2%), by 300,000 times, and over ten times lower in 2.", "DFT refines only the potential's lowest saddle for a stage, unless that fails. ", "No site's model was checked against a measurement on a surface. So a small difference between two sites may be chance."], "molecules": {"MoH2Cp2": {"spin": "singlet", "reacting_bonds": ["Mo–H 1.67 Å, order 0.84"], "charges_e": ["Mo +0.35"], "dipole_D": 1.38, "symmetry_number": 2}, "cyclo[NHSiH2NHSiH2]": {"spin": "singlet", "reacting_bonds": ["H–N 1.00 Å, order 0.96"], "dipole_D": 0.0, "symmetry_number": 4}, "MoH(cyclo[NSiH2NHSiH2])Cp2": {"spin": "singlet", "reacting_bonds": ["Mo–N 2.08 Å, order 0.72"], "charges_e": ["Mo +0.50"], "dipole_D": 3.28, "symmetry_number": 1}, "H2": {"spin": "singlet", "reacting_bonds": ["H–H 0.76 Å, order 1.00"], "dipole_D": 0.0, "symmetry_number": 2}}, "reaction_enthalpy_at_298_K_kJ_mol": {"ωB97M-V": 26.9, "PW6B95-D3(BJ)": 21.0, "PBE0-D3(BJ)": 26.5, "r²SCAN-D4": 19.0, "range": "7.9 kJ/mol, 34% of their mean size", "signs": "agree"}, "of_which_zero_point_kJ_mol": -18.6, "reaction_entropy_at_298_K_J_mol_K": -44.0, "ωB97M-V_reaction_free_energy_at_1_bar_kJ_mol": {"100 °C": 44.3, "200 °C": 49.8, "300 °C": 55.2, "400 °C": 60.6}, "paths": [{"whole_spin": "singlet", "tries": 208, "path": "The lowest found. A lower one may exist.", "stages": [{"saddle_between": "the reactants' complex and the products' complex, by descents in DFT", "imaginary_mode_cm-1": "1148i", "enthalpy_over_the_free_reactants_at_298_K_kJ_mol": {"ωB97M-V": 236.8, "PW6B95-D3(BJ)": 230.3, "PBE0-D3(BJ)": 220.3, "r²SCAN-D4": 212.2, "range": "24.6 kJ/mol, 11% of their mean size", "signs": "agree"}, "of_which_zero_point_kJ_mol": -7.1, "entropy_at_298_K_J_mol_K": -167.6, "parting": ["Mo–H 1.84 Å, order 0.54", "H–N 1.35 Å, order 0.28"], "forming": ["Mo–N 2.18 Å, order 0.48", "H–H 0.99 Å, order 0.47"], "other_bonds_between_the_two": ["Mo–H 1.90 Å, order 0.27"], "charge_on_the_first_reactants_atoms_e": 0.17, "structure_Å": "Mo 0.00 0.00 0.00; C -0.04 2.06 2.32; H 0.35 2.05 3.34; C 0.81 1.91 1.10; H 1.88 2.11 1.10; C -0.03 2.17 -0.03; H 0.27 2.58 -0.99; C -1.35 1.89 0.45; H -2.25 2.03 -0.15; C -1.33 2.04 1.93; H -2.22 2.02 2.56; C -0.99 0.12 -2.06; H -1.20 1.07 -2.54; C 0.18 -0.67 -2.24; H 1.02 -0.43 -2.90; C 0.05 -1.83 -1.44; H 0.81 -2.60 -1.33; C -1.20 -1.80 -0.76; H -1.60 -2.56 -0.09; C -1.84 -0.57 -1.13; H -2.83 -0.25 -0.81; H 1.45 0.42 -0.71; H -0.67 -0.37 1.67; N 1.39 -1.19 1.18; H 0.22 -0.80 1.71; Si 2.91 -0.59 1.77; H 2.80 0.30 2.96; H 3.76 0.10 0.77; N 3.36 -2.23 2.12; H 4.19 -2.67 2.48; Si 1.87 -2.82 1.50; H 1.99 -3.71 0.30; H 0.98 -3.55 2.46"}]}], "rates": {"°C": [100, 200, 300, 400], "log10_rate_constant_cm3_per_molecule_and_s": {"ωB97M-V": [-48.0, -41.1, -36.5, -33.2], "PW6B95-D3(BJ)": [-47.1, -40.3, -35.9, -32.7], "PBE0-D3(BJ)": [-45.7, -39.2, -35.0, -32.0], "r²SCAN-D4": [-44.5, -38.3, -34.2, -31.3], "range": [3.5, 2.8, 2.3, 1.9]}, "ωB97M-V_log10_chance_per_collision": [-38.4, -31.5, -27.0, -23.8], "ωB97M-V_limited_at_300_°C_by": "a saddle", "ωB97M-V_tunnelling_factor_at_the_highest_saddle": [2.7, 1.8, 1.5, 1.3]}, "doubts": ["Some of these results are doubtful; see the notes after them."], "notes_on_the_results": {"doubts": ["cyclo[NHSiH2NHSiH2] has an imaginary mode, of 164i cm⁻¹, which is counted as real. A lower structure may lie near."]}, "run_times": ["search over shapes, conformers and spins, with the learned potential OrbMol-v2, 3 runs (2 to 23 atoms): 12 to 127 s each on 4 vCPUs (AMD EPYC, Intel Xeon).", "ωB97X-D3(BJ) relaxations and vibrations, and single points in four functionals, in PySCF, 2 runs (10 to 23 atoms): 187 to 2,501 s each on 8 vCPUs (AMD EPYC).", "search over shapes, conformers and spins, with the learned potential OrbMol-v2 (31 atoms): 292 s on 16 vCPUs (AMD EPYC).", "ωB97X-D3(BJ) relaxations and vibrations, and single points in four functionals, in PySCF (31 atoms): 6,516 s on 16 vCPUs (AMD EPYC).", "ωB97X-D3(BJ) relaxations and vibrations, and single points in four functionals, in PySCF (2 atoms): 8 s on 4 vCPUs (AMD EPYC).", "search for a reaction's path, with the learned potential OrbMol-v2, 2 runs (33 atoms): 1,952 to 2,818 s each on 16 vCPUs (AMD EPYC).", "ωB97X-D3(BJ) saddle search and vibrations, and single points in four functionals, in PySCF (33 atoms): 14,408 s on 16 vCPUs (AMD EPYC)."]}